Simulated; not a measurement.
{"series": "Adsorption of the compounds MF3 on chlorinated rutile TiO₂(110), with 2.6 terminal Cl and 2.6 bridging Cl per nm²", "what_changes": "the central atom M", "about": "These values are gathered from the members' own records, and the series may have further members that aren't given here. A pair of members is compared in the methods that have both. The methods disagree on it if two put it in opposite orders, each by more than any stated margin, and it's otherwise too close to tell if one is within that margin. Signs are counted likewise. A percentage is null where the mean size is within the margin. Agreement between methods doesn't show that they're right.", "quantities": [{"quantity": "adsorption energy, in eV", "methods_and_checks": ["Plane-wave PAW DFT, with one adsorbate in a periodic slab's cell. A learned potential proposed the poses, r²SCAN+rVV10 relaxed the best, and the other functionals took its lowest structure, which they relaxed again on metals and left as it was elsewhere, so another form may be lower in them. Each value is for the lowest structure found in which the adsorbate stays whole, counted from the clean slab and the free adsorbate, and is negative for binding. A member that reacted in every start, or in effect in its lowest structure, is missing. Reactions weren't searched for and no barrier was calculated, so a member with no remark on a lower product may be only metastable too. Members can also differ in their cell, as each one's coverage shows, and unlike surfaces in their slab's thickness and in how fully they're ended."], "members": [{"member": "BF3", "note": "0.9 per nm²; F bonded to the surface's Ti at 2.08 Å, reaching below the outermost atoms; its class is unchecked against measurements", "r²SCAN+rVV10": -0.89, "rev-vdW-DF2": -0.55, "RPBE-D3": -0.09, "HSE06-D3": -0.71, "ωB97M-V": -0.86}, {"member": "NF3", "note": "0.9 per nm²; F bonded to the surface's Ti at 2.38 Å; its class is unchecked against measurements", "r²SCAN+rVV10": -0.5, "rev-vdW-DF2": -0.33, "RPBE-D3": -0.15, "HSE06-D3": -0.3, "ωB97M-V": -0.46}, {"member": "ClF3", "note": "0.9 per nm²; F bonded to the surface's Ti at 1.97 Å, reaching below the outermost atoms; the search also met a lower product of a reaction, at -1.65 eV in r²SCAN+rVV10; its class is unchecked against measurements", "r²SCAN+rVV10": -1.15, "rev-vdW-DF2": -1.0, "RPBE-D3": -0.72, "HSE06-D3": -0.93, "ωB97M-V": -0.97}], "agreement": {"margin": 0.05, "all methods": {"on_each_member's_sign": {"agree": 3, "disagree": 0}, "on_each_pair's_order": {"agree": 2, "disagree": 1}}, "rev-vdW-DF2 against r²SCAN+rVV10": {"on_each_member's_sign": {"agree": 3, "disagree": 0}, "on_each_pair's_order": {"agree": 3, "disagree": 0}, "mean_difference": 0.22, "mean_absolute_difference_as_percent_of_the_mean_size": 26.0, "mean_absolute_difference_in_changes_between_members_as_percent_of_their_mean_size": 29.2}, "RPBE-D3 against r²SCAN+rVV10": {"on_each_member's_sign": {"agree": 3, "disagree": 0}, "on_each_pair's_order": {"agree": 2, "disagree": 1}, "mean_difference": 0.527, "mean_absolute_difference_as_percent_of_the_mean_size": 62.2, "mean_absolute_difference_in_changes_between_members_as_percent_of_their_mean_size": 69.2}, "HSE06-D3 against r²SCAN+rVV10": {"on_each_member's_sign": {"agree": 3, "disagree": 0}, "on_each_pair's_order": {"agree": 3, "disagree": 0}, "mean_difference": 0.2, "mean_absolute_difference_as_percent_of_the_mean_size": 23.6, "mean_absolute_difference_in_changes_between_members_as_percent_of_their_mean_size": 6.2}, "ωB97M-V against r²SCAN+rVV10": {"on_each_member's_sign": {"agree": 3, "disagree": 0}, "on_each_pair's_order": {"agree": 3, "disagree": 0}, "mean_difference": 0.0833, "mean_absolute_difference_as_percent_of_the_mean_size": 9.8, "mean_absolute_difference_in_changes_between_members_as_percent_of_their_mean_size": 23.1}}}]}